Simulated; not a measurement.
{"series": "Adsorption of the hydrides of Si, P, S and Cl on fluorinated α-Al₂O₃(1-102), with 8.2 terminal F and 8.2 bridging F per nm²", "what_changes": "the element", "about": "These values are gathered from the members' own records, and the series may have further members that aren't given here. A pair of members is compared in the methods that have both. The methods disagree on it if two put it in opposite orders, each by more than any stated margin, and it's otherwise too close to tell if one is within that margin. Signs are counted likewise. A percentage is null where the mean size is within the margin. Agreement between methods doesn't show that they're right.", "quantities": [{"quantity": "adsorption energy, in eV", "methods_and_checks": ["Plane-wave PAW DFT, with one adsorbate in a periodic slab's cell. A learned potential proposed the poses, r²SCAN+rVV10 relaxed the best, and the other functionals took its lowest structure, which they relaxed again on metals and left as it was elsewhere, so another form may be lower in them. Each value is for the lowest structure found in which the adsorbate stays whole, counted from the clean slab and the free adsorbate, and is negative for binding. A member that reacted in every start, or in effect in its lowest structure, is missing. Reactions weren't searched for and no barrier was calculated, so a member with no remark on a lower product may be only metastable too. Members can also differ in their cell, as each one's coverage shows, and unlike surfaces in their slab's thickness and in how fully they're ended."], "members": [{"member": "SiH4", "note": "0.8 per nm²; H bonded to the surface's Al at 1.76 Å, with 2 Al–O and 1 Al–F bonds of the slab opened; counted from a metastable form of the clean slab; its class is unchecked against measurements", "r²SCAN+rVV10": -0.6, "rev-vdW-DF2": -0.51, "RPBE-D3": -0.49, "HSE06-D3": -0.59, "ωB97M-V": -0.6}, {"member": "PH3", "note": "0.8 per nm²; P bonded to the surface's Al at 2.44 Å, with 2 Al–O and 1 Al–F bonds of the slab opened; counted from a metastable form of the clean slab; its class is unchecked against measurements", "r²SCAN+rVV10": -1.37, "rev-vdW-DF2": -1.23, "RPBE-D3": -1.2, "HSE06-D3": -1.39, "ωB97M-V": -1.32}, {"member": "H2S", "note": "0.8 per nm²; S bonded to the surface's Al at 2.39 Å, hydrogen-bonded, with 2 Al–O and 1 Al–F bonds of the slab opened; counted from a metastable form of the clean slab; its class is unchecked against measurements", "r²SCAN+rVV10": -1.22, "rev-vdW-DF2": -1.11, "RPBE-D3": -1.07, "HSE06-D3": -1.19, "ωB97M-V": -1.15}, {"member": "HCl", "note": "0.8 per nm²; Cl bonded to the surface's Al at 2.26 Å, hydrogen-bonded, with 2 Al–O and 1 Al–F bonds of the slab opened; counted from a metastable form of the clean slab; its class is unchecked against measurements", "r²SCAN+rVV10": -0.94, "rev-vdW-DF2": -0.8, "RPBE-D3": -0.69, "HSE06-D3": -0.84, "ωB97M-V": -0.8}], "agreement": {"margin": 0.05, "all methods": {"on_each_member's_sign": {"agree": 4, "disagree": 0}, "on_each_pair's_order": {"agree": 6, "disagree": 0}}, "rev-vdW-DF2 against r²SCAN+rVV10": {"on_each_member's_sign": {"agree": 4, "disagree": 0}, "on_each_pair's_order": {"agree": 6, "disagree": 0}, "mean_difference": 0.12, "mean_absolute_difference_as_percent_of_the_mean_size": 11.6, "mean_absolute_difference_in_changes_between_members_as_percent_of_their_mean_size": 6.9}, "RPBE-D3 against r²SCAN+rVV10": {"on_each_member's_sign": {"agree": 4, "disagree": 0}, "on_each_pair's_order": {"agree": 6, "disagree": 0}, "mean_difference": 0.17, "mean_absolute_difference_as_percent_of_the_mean_size": 16.5, "mean_absolute_difference_in_changes_between_members_as_percent_of_their_mean_size": 17.0}, "HSE06-D3 against r²SCAN+rVV10": {"on_each_member's_sign": {"agree": 4, "disagree": 0}, "on_each_pair's_order": {"agree": 6, "disagree": 0}, "mean_difference": 0.03, "mean_absolute_difference_as_percent_of_the_mean_size": 3.9, "mean_absolute_difference_in_changes_between_members_as_percent_of_their_mean_size": 14.7}, "ωB97M-V against r²SCAN+rVV10": {"on_each_member's_sign": {"agree": 4, "disagree": 0}, "on_each_pair's_order": {"agree": 6, "disagree": 0}, "mean_difference": 0.065, "mean_absolute_difference_as_percent_of_the_mean_size": 6.3, "mean_absolute_difference_in_changes_between_members_as_percent_of_their_mean_size": 17.0}}}]}